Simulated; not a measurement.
{"formula": "CsMgAsS3", "space_group": "P2_1/m", "property": "orbital make-up of the electronic states", "method": {"name": "r²SCAN+rVV10, with Löwdin's projections of the states", "program": "our DFT code", "known_error": "In our tests on 61 crystals, our DFT code and VASP agreed within 0.05 eV on a centre and 1 point on a share nine times in ten, but another choice of orbitals often changes a share by 10 to 60% of itself, and typically moves a centre by 0.1 eV, or by 0.3 for an early metal's d and 0.7 for a metal's p."}, "notes": ["Our DFT code projects the states on free atoms' orbitals, made orthogonal by Löwdin's method, and our own script averages over energy, so counts and shares are approximate.", "A shell's centre is the mean energy of the middle 80% of its filled states, over all its element's atoms, and its marks are the means around their 10% and 90% points. Its count includes its share of the bonds, so a formally empty shell has one too.", "Energies are from the valence-band top, and states are counted down to −17 eV. A shell may have gaps between its marks, so its centre is a mean and needn't be a level. Weight in a distant band can pull a mark far out, and the centre too.", "The shares of the highest filled and the lowest empty state are means over any states that are degenerate with them. Those within 0.3 eV can differ, since a flatter band nearby can outweigh that state.", "The rest of the states lies in shells that aren't named, such as most elements' outer s, or in no orbital, as between the atoms. Most metals' empty p shells aren't projected on, so their neighbours' counts and shares take in part of that weight.", "The empty d shell of Cs isn't projected on, so the other atoms' shares take in part of that weight.", "These states are calculated without spin–orbit coupling, which would split Cs 5p.", "The remaining notes are on the crystal's structure and ground state.", "The gap in r²SCAN+rVV10 is typically 20 to 30% too narrow, by our tests."], "values": {"filled_shells": {"Cs 5p": {"electrons_per_atom": 6.0, "centre_eV": -7.88, "lower_mark_eV": -8.4, "upper_mark_eV": -7.5}, "As 4s": {"electrons_per_atom": 1.9, "centre_eV": -9.58, "lower_mark_eV": -14.3, "upper_mark_eV": -0.8}, "As 4p": {"electrons_per_atom": 2.6, "centre_eV": null, "lower_mark_eV": null, "upper_mark_eV": -2.0}, "S 3p": {"electrons_per_atom": 4.9, "centre_eV": -1.86, "lower_mark_eV": -4.6, "upper_mark_eV": -0.5}}, "shares_within_0.3_eV_of_the_valence_band_top_percent": {"S 3p": 79, "As 4s": 13, "As 4p": 4, "the rest": 3}, "shares_within_0.3_eV_of_the_conduction_band_bottom_percent": {"As 4p": 62, "S 3p": 22, "the rest": 16}, "shares_of_the_highest_filled_state_percent": {"S 3p": 80, "As 4s": 14, "As 4p": 3, "the rest": 3}, "shares_of_the_lowest_empty_state_percent": {"As 4p": 64, "S 3p": 17, "the rest": 19}}, "structure": {"cell": {"a": 8.985, "b": 3.944, "c": 10.088, "beta": 112.29}, "sites": [["Cs", "2e", 0.2234, 0.25, 0.2507], ["As", "2e", 0.6643, 0.25, 0.1085], ["Mg", "2e", 0.1025, 0.25, 0.6174], ["S", "2e", 0.1442, 0.25, 0.8747], ["S", "2e", 0.5369, 0.25, 0.8703], ["S", "2e", 0.8079, 0.25, 0.4692]], "relaxed_in": "r²SCAN+rVV10", "starting_structure": "a guess, made by putting other elements into a known structure and scaling its cell"}, "ground_state": {"method": "r²SCAN+rVV10", "program": "our DFT code", "energy_above_hull_meV_per_atom": 124, "magnetic_order": "none"}, "notes_on_the_results": {"notes": ["Part of As 4p lies far down, among the s bands, which pull its lower mark down to −11.8 eV, and can pull its centre too, which comes out at −4.41 eV, so neither is given as a value.", "The highest energy at which Cs 5p holds most of the states is −7.36 eV, with no empty range between that and the next filled states."]}, "run_times": {"this_property": ["Our DFT code, r²SCAN+rVV10 single point with density of states (12 atoms, 63 k-points, 588-point k-mesh for the density of states): 34 s on 16 vCPUs (Intel Xeon)."]}}